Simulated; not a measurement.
{"formula": "MnZr4Te8", "space_group": "C2/m", "property": "magnetic ground state among collinear orders", "method": {"name": "r²SCAN+rVV10", "program": "dft", "known_error": "On metals of V to Ni other than oxides and halides in our tests, it told rightly whether a magnet has a net moment or is an antiferromagnet in 82 of 96, made strong magnets' net moments 14% too large on average, and gave moments to 13 of 22 that have no magnetic order. Its competing phases and elements may have used any of our builds. Put on one zero, their energies agreed within 0.13 meV per atom in nine of ten, but about one magnetic run in fifty ended in another state."}, "notes": ["The moments are spins alone, and a site's is that within a sphere whose radius is about 0.4 of its atom's shortest bond.", "A label such as Zr2 counts that element's sites, in the structure's order.", "The values with spin–orbit coupling rest on a further run, with no atom moved and the spins started along c. All the others leave it out.", "Plain r²SCAN's moments in the antiferromagnetic metals that we tested were about right where the measured ones are large, but 1 to 2 μB too high where those are about 2 μB or less. Plain r²SCAN also gives moments, small or large, to many metals that have no magnetic order."], "caution": "Some of these results are doubtful; see the notes after them.", "structure": {"cell": {"a": 13.427, "b": 7.994, "c": 9.614, "beta": 134.07}, "sites": [["Mn", "2a", 0, 0, 0], ["Zr", "4h", 0, 0.2606, 0.5], ["Zr", "4i", 0.251, 0, 0.0073], ["Te", "4i", 0.049, 0, 0.3381], ["Te", "4i", 0.4504, 0, 0.669], ["Te", "8j", 0.2016, 0.2557, 0.1699]], "relaxed_in": "r²SCAN+rVV10", "starting_structure": "a guess, made by putting other elements into another crystal's structure, and relaxing or resizing it with learned potentials"}, "values": {"magnetic_order": "antiferromagnetic", "kind_of_order_is_decided_in_this_method": true, "net_moment_μB_per_formula_unit": 0.0, "site_moments_μB": {"Mn": [4.17, -4.17], "Zr2": [0.12, -0.12]}, "with_spin_orbit": {"sizes_of_spin_moments_μB": {"Mn": 4.17}}, "without_it_on_the_same_k_points": {"sizes_of_spin_moments_μB": {"Mn": 4.17}}, "list_of_orders": [{"order": "spins opposed in half of the Mn–Mn pairs at 7.81 Å and half at 7.98 Å", "energy_meV_per_magnetic_atom": -3.5}, {"order": "parallel spins", "energy_meV_per_magnetic_atom": 0}, {"order": "the ground state's order (spins opposed in none of the Mn–Mn pairs at 7.81 Å and all at 7.98 Å)", "energy_meV_per_magnetic_atom": 0.1}, {"order": "spins opposed in all of the Mn–Mn pairs at 7.81 Å and half at 7.98 Å", "energy_meV_per_magnetic_atom": 4.8}]}, "ground_state": {"method": "r²SCAN+rVV10", "program": "dft", "energy_above_hull_meV_per_atom": 0}, "notes_on_the_results": {"notes": ["By their coarse meshes of k-points, the list's energies can be several meV off.", "Spins are parallel out to 7.81 Å, and opposed in 2/3 of the Mn–Mn pairs at 7.99 Å and in all at 9.61 Å. The spins form alternating (001) layers, 6.9 Å apart. With its spins parallel, the net moment is 3.86 μB per formula unit, which counts the spin outside the spheres too.", "This is the lowest state found from six collinear starts. The list's distances and energies, per Mn, are from rougher runs with fewer k-points, on the structure relaxed from parallel spins. With the full k-points, and relaxed only where that promised a gain, this state lies 4.7 meV per Mn below parallel spins. Relaxing this order promised next to no gain, so its structure is the one to which the parallel start relaxed. The order that is lowest in the list ends 4.0 meV per Mn above this one. The list leaves out further states, from +7.0 up."]}}